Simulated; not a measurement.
{"formula": "Sr2Bi2O7", "space_group": "Imma", "property": "band gap", "method": {"name": "HSE06, without phonons or spin–orbit coupling, but for the values that name the coupling", "program": "dft", "known_error": "In our tests on 150 semiconductors to which it gave 1 to 4 eV, HSE06 missed the measured gap by 0.3 eV on average, and was up to about 1 eV too narrow in ionic ones."}, "notes": ["HSE06's band edges were sought on its k-mesh, at points where the ground state's bands lie at or near their edges, and where its own levels pointed to a narrower gap. So a place that symmetry doesn't fix is usually taken from those bands, and is only rough.", "The change that spin–orbit coupling makes to the gap is from HSE06 made self-consistent with it.", "Coordinates of k are in the reciprocal axes of the conventional cell."], "values": {"band_gap_eV": 1.67, "gap_type": "indirect", "valence_top_at": "near k = (0, 0, 0.36)", "conduction_bottom_at": "Γ", "least_direct_gap_eV": 1.8, "least_direct_gap_at": "Γ", "band_gap_with_spin_orbit_eV": 1.7, "least_direct_gap_with_spin_orbit_eV": 1.82}, "structure": {"cell": {"a": 7.813, "b": 10.811, "c": 7.893}, "sites": [["Sr", "4a", 0, 0, 0], ["Sr", "4c", 0.25, 0.25, 0.25], ["Bi", "4b", 0, 0, 0.5], ["Bi", "4d", 0.25, 0.25, 0.75], ["O", "4e", 0, 0.25, 0.8527], ["O", "8h", 0, 0.0948, 0.2746], ["O", "16j", 0.2114, 0.1186, 0.5599]], "relaxed_in": "r²SCAN", "starting_structure": "a guess, made by putting other elements into another crystal's structure, and relaxing or resizing it with learned potentials"}, "ground_state": {"method": "r²SCAN", "program": "dft", "energy_above_hull_meV_per_atom": 0, "band_gap_eV": 0.79, "band_gap_with_spin_orbit_eV": 0.83, "magnetic_order": "none"}, "notes_on_the_results": {"notes": ["At their nearest, the two edges' k-points lie 0.29 Å⁻¹ apart."]}, "run_times": {"this_property": ["HSE06 single point with band energies, 2 runs (22 atoms): 45 s (16 k-points, bands at 1 k-point) and 16 min (48 k-points, bands at 3 k-points) on 16 vCPUs (AMD EPYC).", "HSE06+SOC single point with band energies (22 atoms, 16 k-points, bands at 1 k-point): 2.7 min on 32 vCPUs (AMD EPYC).", "Together these used 5.8 vCPU-hours."]}}